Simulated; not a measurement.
{"material": "P-4m2 AlInP₂(100) [zincblende (110)] on I4/mmm Ba₂ZrO₄(001)", "family": "junctions of semiconductors and insulators", "design": {"substrate": "Ba2ZrO4", "film": "AlInP2", "fit": 1}, "method": "One abrupt interface between two stoichiometric slabs in vacuum, at 0 K, with the film strained to the substrate. Indices are on the axes of each space group's standard setting. Each crystal was relaxed beforehand in r²SCAN+rVV10 in VASP. The learned potential PET-MAD ranked its faces and endings, and with D3 chose the arrangement, and but for magnetic metals and some other magnets set the film's thinning and inner displacements and each slab's far face, which DFT holds as they are. r²SCAN+rVV10 in our DFT code (PAW, 480 eV, dipole correction) relaxed up to 6 Å on each side of the interface, and the same atoms of each slab alone, for up to three pairs of endings. The values are those of the pair with the highest work of separation less the cost of its two cuts, which is the potential's less what the bare slabs gain in DFT. Band edges are those of the unstrained bulk crystals in HSE06, plus any spin–orbit shift from r²SCAN in VASP, lined up by the atoms' potentials in each slab's middle, and followed to the interface along any field there.", "check_against_measurements": {"summary": "The valence offsets were compared with published measurements on 103 pairs, whatever face was measured, and the conduction offsets on 40, many of them derived from measured gaps. They were 0.91 and 0.93 eV off (root mean square). Half of the valence offsets were within 0.38 eV, but 19 missed by over 1 eV, and the worst by 3.9 eV. Sorted afterwards, those with a face that is said to be made neutral by a partly filled plane, or with a warning of a field, did no better than predicting no change, and those with a gap of over 6 eV were about 1.2 eV off. The work and the dipole are unchecked. About a fifth of the library was added after this comparison: most of its magnets, ordered alloys and semimetals, every crystal of over 24 atoms, and those with Pr, Nd or a noble gas.", "properties": {"valence offset": {"bar": "missed, with a mean error in a change of 0.92 eV, against a bar of 0.35 and 1.76 for predicting no change", "least_change_taken_as_resolved": "0.95 eV"}, "conduction offset": {"bar": "missed, with a mean error in a change of 0.70 eV, against a bar of 0.35 and 1.42 for predicting no change", "least_change_taken_as_resolved": "0.95 eV"}}}, "known_limit": "Our DFT code often warns that a k-mesh, which is shifted off Γ, lacks the crystal's symmetry. For 107 bulk crystals with that warning, the HSE06 gaps were within 0.1 eV of VASP's. Its effect on the slabs is untested.", "warnings": ["Under this face, AlInP₂'s ordered cell has planes with unlike shares of In and Al, where a random alloy's are alike. So its bare levels and the values belong to this ordering and ending, and needn't be the alloy's.", "AlInP₂ is a small ordered cell, which stands for a crystal whose mixed atoms are usually disordered. Its gap and band edges may differ from a random one's by a few tenths of an eV.", "Nothing tests how far the two crystals would react in time, or whether this interface could be grown. Other faces, endings or oxygen contents can give very different values."], "caution": "Some of these results are doubtful; see the notes after them.", "substrate": {"formula": "Ba2ZrO4", "space_group": "I4/mmm", "lattice_lengths_A": [4.182, 4.182, 13.431], "face": "(001)", "cells_in_the_ending": 1, "outer_planes_before_relaxing": "BaO, ZrO₂ at 2.1 Å", "on_the_relaxed_bare_face": "each element's outermost atom lies at a depth of 0.0 Å for O, 0.1 Å for Ba and 2.1 Å for Zr", "hse06_gap_eV": 4.61, "r2scan_rvv10_gap_without_spin_orbit_coupling_eV": 3.61, "spin_orbit_coupling_included": true, "bare_ionisation_energy_eV": 4.72, "bare_electron_affinity_eV": 0.11}, "film": {"formula": "AlInP2", "space_group": "P-4m2", "lattice_lengths_A": [4.0, 4.0, 5.688], "face": "(100)", "cells_in_the_ending": 1, "outer_planes_before_relaxing": "AlP, InP at 2.0 Å", "on_the_relaxed_bare_face": "each element's outermost atom lies at a depth of 0.0 Å for P, 0.7 Å for Al and 2.1 Å for In", "note": "The lattice lengths are the unstrained crystal's, and the bare levels the strained film's.", "hse06_gap_eV": 2.19, "r2scan_rvv10_gap_without_spin_orbit_coupling_eV": 1.84, "spin_orbit_coupling_included": true, "bare_ionisation_energy_eV": 5.99, "bare_electron_affinity_eV": 3.81}, "fit": "3 cells of AlInP₂(100) on 4 of Ba₂ZrO₄(001), with [001] along [1-10], in 69.9 Å² and 144 atoms; the film is strained by +4.0% and −1.4% in the plane and −1.2% along its normal", "values": {"valence_offset_eV": 1.36, "conduction_offset_eV": -1.06, "work_of_separation_J_per_m2": 0.81, "shortest_distance_across_A": 1.73, "interface_dipole_eV": 2.64, "alignment": "straddling (type I), with the lower conduction edge in AlInP₂ and the higher valence edge in AlInP₂"}, "standard_errors": {}, "definitions": {"valence_offset_eV": "The film's valence edge less the substrate's.", "conduction_offset_eV": "The film's conduction edge less the substrate's.", "work_of_separation_J_per_m2": "The energy to part the interface into two relaxed slabs, with the film still strained.", "shortest_distance_across_A": "The shortest distance between an atom of the substrate and one of the film.", "interface_dipole_eV": "How far joining raises the film's levels against the substrate's, from where a common vacuum level puts them."}, "search": ["the learned potential PET-MAD, with D3's dispersion, relaxed 32 placings of 2 pairs of endings, and has a work of separation of 0.83 J/m² for this one", "Ba₂ZrO₄ ends, before relaxing and in one cell of its face, in BaO, ZrO₂ at 2.1 Å", "AlInP₂ ends, before relaxing and in one cell of its face, in AlP, InP at 2.0 Å", "AlInP₂'s indices are on its ordered cell's axes, and its (100) is the (110) face of its parent zincblende"], "other_endings": ["in the same DFT with AlInP₂ ending in InP, AlP at 2.0 Å, which ranks 0.23 J/m² behind: valence offset +0.71 eV, conduction offset −1.71 eV, dipole +1.84 eV and work of separation 0.57 J/m², with a bare ionisation energy of 5.85 eV for AlInP₂ and In–O nearest across (its joined cell's furthest atom, of In, moved 0.74 Å)"], "bonding": "shortest distance across 1.73 Å (Al–O, the film's atom first); contacts within 1.17 times their covalent radii and 0.7 Å of both atoms' shortest: Al–O 1.4 per nm² at 1.73 Å, P–Ba 5.7 per nm² at 3.27–3.58 Å, Al–Ba 2.9 per nm² at 3.64–3.93 Å", "structure": {"cell_A": [[4.182, 4.182, 0.0], [-8.363, 8.363, 0.0], [0.0, 0.0, 51.84]], "symbols": "O Ba Zr O O Ba O O Ba Zr O O Ba O O Ba Zr O O Ba O O Ba Zr O O Ba O O Ba Zr O O Ba O O Ba Zr O O Ba O O Ba Zr O O Ba O O Ba Zr O O Ba O O Ba Zr O O Ba O O Ba Zr O O Ba O O Ba Zr O O Ba O O Ba Zr O O Ba O In P Al P In P Al P In P Al P In P Al P In P Al P In P Al P In P Al P In P Al P In P Al P In P Al P In P Al P In P Al P In P Al P In P Al P In P Al P", "substrate_atoms": 84, "positions_from_the_learned_potential_A": [[-0.01, 8.37, 6.7], [-2.09, 6.28, 6.82], [-0.0, 8.37, 8.76], [-2.1, 4.18, 8.77], [-4.19, 6.27, 8.77], [-2.09, 6.27, 10.77], [-4.19, 4.19, 10.91], [-2.09, 6.27, 13.38], [-4.18, 4.18, 13.51], [-2.09, 6.27, 15.5], [-4.18, 6.27, 15.5], [-2.09, 4.18, 15.5], [-4.18, 4.18, 17.48], [-2.09, 6.27, 17.61], [-0.15, 8.36, 20.15], [-2.11, 6.28, 20.26], [-0.02, 8.37, 22.12], [-2.14, 4.18, 22.21], [-4.15, 6.21, 22.44], [-1.93, 6.12, 24.5], [-3.3, 4.2, 25.42], [-4.19, 8.37, 6.7], [-6.27, 6.28, 6.82], [-4.18, 8.37, 8.76], [-2.1, 8.36, 8.77], [-4.19, 10.46, 8.77], [-2.09, 10.45, 10.77], [-4.19, 8.37, 10.91], [-2.09, 10.45, 13.38], [-4.18, 8.36, 13.51], [-2.09, 10.45, 15.5], [-4.18, 10.45, 15.5], [-2.09, 8.36, 15.5], [-4.18, 8.36, 17.48], [-2.09, 10.45, 17.61], [-3.94, 8.3, 20.15], [-2.16, 10.47, 20.24], [-4.16, 8.35, 22.36], [-2.03, 8.37, 22.64], [-4.14, 10.46, 22.26], [-6.39, 6.46, 24.31], [-4.63, 8.41, 24.29], [4.17, 4.19, 6.7], [-6.27, 10.46, 6.82], [4.18, 4.18, 8.76], [-6.28, 8.36, 8.77], [-0.01, 2.09, 8.77], [2.09, 2.09, 10.77], [-0.01, 0.01, 10.91], [2.09, 2.09, 13.38], [0.0, 0.0, 13.51], [2.09, 2.09, 15.5], [0.0, 2.09, 15.5], [-6.27, 8.36, 15.5], [0.0, 0.0, 17.48], [2.09, 2.09, 17.61], [-4.26, 12.41, 20.0], [-6.19, 10.45, 20.24], [0.04, 0.04, 22.16], [-6.24, 8.33, 21.96], [0.02, 2.11, 21.89], [2.07, 2.15, 24.33], [0.17, 0.23, 24.17], [-0.01, 4.19, 6.7], [-2.09, 2.09, 6.82], [-0.0, 4.18, 8.76], [2.09, 4.18, 8.77], [-0.01, 6.27, 8.77], [2.09, 6.27, 10.77], [-0.01, 4.19, 10.91], [-2.09, 2.09, 13.38], [0.0, 4.18, 13.51], [-2.09, 2.09, 15.5], [-0.0, 6.27, 15.5], [2.09, 4.18, 15.5], [0.0, 4.18, 17.48], [-2.09, 2.09, 17.61], [-0.04, 4.46, 20.05], [2.11, 6.22, 20.21], [0.02, 4.19, 22.21], [2.11, 4.21, 22.17], [-0.0, 6.33, 22.48], [-1.96, 2.11, 24.24], [-0.06, 3.89, 24.17], [-6.06, 9.78, 44.55], [-0.06, 1.85, 45.14], [-0.9, 1.0, 43.09], [-4.64, 11.2, 43.05], [-5.77, 10.08, 41.02], [0.05, 1.96, 41.07], [-0.88, 1.03, 39.08], [-4.63, 11.22, 39.08], [-5.77, 10.1, 37.1], [0.06, 1.99, 37.11], [-0.88, 1.03, 35.13], [-4.63, 11.22, 35.13], [-5.77, 10.1, 33.15], [0.06, 1.99, 33.15], [-0.91, 1.02, 31.23], [-4.64, 11.21, 31.17], [-5.78, 10.06, 29.19], [0.08, 2.03, 29.31], [3.02, 4.95, 27.81], [-4.64, 11.18, 27.17], [-0.49, 4.21, 44.55], [-2.84, 4.64, 45.14], [-3.68, 3.79, 43.09], [0.94, 5.63, 43.05], [-0.2, 4.5, 41.02], [-2.74, 4.74, 41.07], [-3.67, 3.82, 39.08], [0.95, 5.65, 39.08], [-0.19, 4.52, 37.1], [-2.72, 4.78, 37.11], [-3.67, 3.82, 35.13], [0.95, 5.65, 35.13], [-0.19, 4.52, 33.15], [-2.72, 4.78, 33.15], [-3.66, 3.84, 31.13], [0.92, 5.65, 31.15], [-0.23, 4.56, 29.13], [-2.75, 4.74, 29.08], [-3.73, 3.79, 27.04], [0.92, 5.57, 27.12], [-3.28, 7.0, 44.55], [-5.63, 7.43, 45.14], [-6.47, 6.58, 43.09], [-1.85, 8.41, 43.05], [-2.98, 7.29, 41.02], [-5.53, 7.53, 41.07], [-6.46, 6.6, 39.08], [-1.84, 8.43, 39.08], [-2.98, 7.31, 37.1], [-5.51, 7.56, 37.11], [-6.46, 6.6, 35.13], [-1.84, 8.43, 35.13], [-2.98, 7.31, 33.15], [-5.51, 7.56, 33.15], [-6.47, 6.57, 31.25], [-1.84, 8.41, 31.14], [-2.91, 7.26, 29.1], [-5.44, 7.56, 29.34], [-2.55, 10.47, 27.9], [-1.92, 8.43, 27.06]], "relaxed_positions_A": [[-0.01, 8.37, 6.7], [-2.09, 6.28, 6.82], [-0.0, 8.37, 8.76], [-2.1, 4.18, 8.77], [-4.19, 6.27, 8.77], [-2.09, 6.27, 10.77], [-4.19, 4.19, 10.91], [-2.09, 6.27, 13.38], [-4.18, 4.18, 13.51], [-2.09, 6.27, 15.5], [-4.18, 6.27, 15.5], [-2.09, 4.18, 15.5], [-4.18, 4.18, 17.48], [-2.09, 6.27, 17.61], [-0.14, 8.37, 20.15], [-2.11, 6.29, 20.25], [-0.02, 8.38, 22.11], [-2.14, 4.19, 22.23], [-4.15, 6.22, 22.45], [-1.92, 6.09, 24.48], [-3.31, 4.18, 25.43], [-4.19, 8.37, 6.7], [-6.27, 6.28, 6.82], [-4.18, 8.37, 8.76], [-2.1, 8.36, 8.77], [-4.19, 10.46, 8.77], [-2.09, 10.45, 10.77], [-4.19, 8.37, 10.91], [-2.09, 10.45, 13.38], [-4.18, 8.36, 13.51], [-2.09, 10.45, 15.5], [-4.18, 10.45, 15.5], [-2.09, 8.36, 15.5], [-4.18, 8.36, 17.48], [-2.09, 10.45, 17.61], [-3.98, 8.31, 20.16], [-2.16, 10.48, 20.24], [-4.16, 8.35, 22.36], [-2.03, 8.38, 22.61], [-4.15, 10.47, 22.27], [-6.39, 6.48, 24.31], [-4.62, 8.42, 24.29], [4.17, 4.19, 6.7], [-6.27, 10.46, 6.82], [4.18, 4.18, 8.76], [-6.28, 8.36, 8.77], [-0.01, 2.09, 8.77], [2.09, 2.09, 10.77], [-0.01, 0.01, 10.91], [2.09, 2.09, 13.38], [0.0, 0.0, 13.51], [2.09, 2.09, 15.5], [0.0, 2.09, 15.5], [-6.27, 8.36, 15.5], [0.0, 0.0, 17.48], [2.09, 2.09, 17.61], [-4.25, 12.43, 20.02], [-6.18, 10.45, 20.24], [0.04, 0.04, 22.17], [-6.25, 8.34, 22.0], [0.02, 2.12, 21.94], [2.07, 2.15, 24.31], [0.15, 0.22, 24.19], [-0.01, 4.19, 6.7], [-2.09, 2.09, 6.82], [-0.0, 4.18, 8.76], [2.09, 4.18, 8.77], [-0.01, 6.27, 8.77], [2.09, 6.27, 10.77], [-0.01, 4.19, 10.91], [-2.09, 2.09, 13.38], [0.0, 4.18, 13.51], [-2.09, 2.09, 15.5], [0.0, 6.27, 15.5], [2.09, 4.18, 15.5], [0.0, 4.18, 17.48], [-2.09, 2.09, 17.61], [-0.06, 4.44, 20.06], [2.11, 6.22, 20.21], [0.02, 4.19, 22.2], [2.1, 4.21, 22.18], [0.01, 6.34, 22.45], [-1.95, 2.11, 24.23], [-0.07, 3.95, 24.18], [-6.06, 9.76, 44.59], [-0.05, 1.83, 45.18], [-0.89, 0.98, 43.13], [-4.63, 11.18, 43.09], [-5.77, 10.05, 41.07], [0.05, 1.94, 41.11], [-0.88, 1.01, 39.12], [-4.62, 11.2, 39.12], [-5.76, 10.07, 37.15], [0.07, 1.97, 37.15], [-0.88, 1.01, 35.17], [-4.62, 11.2, 35.17], [-5.76, 10.07, 33.2], [0.07, 1.97, 33.2], [-0.91, 1.01, 31.26], [-4.64, 11.19, 31.21], [-5.78, 10.03, 29.22], [0.08, 2.01, 29.32], [3.01, 4.91, 27.82], [-4.65, 11.14, 27.18], [-0.48, 4.19, 44.59], [-2.84, 4.62, 45.18], [-3.68, 3.77, 43.13], [0.94, 5.6, 43.09], [-0.19, 4.48, 41.07], [-2.74, 4.72, 41.11], [-3.67, 3.8, 39.12], [0.95, 5.63, 39.12], [-0.19, 4.5, 37.15], [-2.72, 4.75, 37.15], [-3.67, 3.8, 35.17], [0.95, 5.63, 35.17], [-0.19, 4.5, 33.2], [-2.72, 4.75, 33.2], [-3.65, 3.82, 31.17], [0.92, 5.63, 31.19], [-0.23, 4.55, 29.15], [-2.75, 4.72, 29.11], [-3.74, 3.76, 27.05], [0.91, 5.55, 27.13], [-3.27, 6.97, 44.59], [-5.63, 7.4, 45.18], [-6.47, 6.56, 43.13], [-1.85, 8.39, 43.09], [-2.98, 7.27, 41.07], [-5.52, 7.51, 41.11], [-6.46, 6.58, 39.12], [-1.83, 8.41, 39.12], [-2.98, 7.29, 37.15], [-5.51, 7.54, 37.15], [-6.46, 6.58, 35.17], [-1.83, 8.41, 35.17], [-2.98, 7.29, 33.2], [-5.51, 7.54, 33.2], [-6.47, 6.56, 31.28], [-1.85, 8.39, 31.19], [-2.91, 7.24, 29.13], [-5.45, 7.53, 29.36], [-2.56, 10.43, 27.92], [-1.93, 8.39, 27.07]], "largest_force_eV_per_A": 0.048}, "notes_on_the_results": {"warnings": ["The joined cell has rearranged, moving an atom of O in Ba₂ZrO₄ by 1.4 Å, and another search could end elsewhere.", "The crystals have begun to react or mix, and the values include that. These atoms have lost at least half of their shortest bonds to their own crystal, and are bonded to the other: 1 O of Ba₂ZrO₄ (from Zr to Al)."]}, "run_times": ["structure search with the learned potential PET-MAD and D3 (144 atoms): 276 s on 16 vCPUs (AMD EPYC).", "r²SCAN+rVV10 potentials and edges of a bulk crystal in our DFT code, 2 runs (4 to 7 atoms): 5 to 8 s each on 16 vCPUs (AMD EPYC).", "HSE06 band edges of a bulk crystal in our DFT code, 2 runs (4 to 7 atoms): 7 to 9 s each on 16 vCPUs (AMD EPYC).", "r²SCAN+rVV10 relaxation of a slab in our DFT code, 5 runs (60 to 144 atoms): 60 to 949 s each on 16 vCPUs (AMD EPYC).", "r²SCAN+rVV10 single point of a slab in our DFT code, 5 runs (60 to 144 atoms): 25 to 206 s each on 16 vCPUs (AMD EPYC)."]}